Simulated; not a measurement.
{"series": "Ge at the Σ5 (210)[001] symmetric tilt boundary of fcc metals", "what_changes": "the host", "about": "These values are gathered from the members' own records, and the series may have further members that aren't given here. A pair of members is compared in the methods that have both. The methods disagree on it if two put it in opposite orders, each by more than any stated margin, and it's otherwise too close to tell if one is within that margin. Signs are counted likewise. A percentage is null where the mean size is within the margin. Agreement between methods doesn't show that they're right.", "quantities": [{"quantity": "segregation energy, in eV: the guest's lowest form at the boundary less its lowest in the bulk, so negative where it's bound", "methods_and_checks": ["r²SCAN relaxations, from a learned potential's search, with the other methods as single points on those structures, scaled to their own lattices. They're at 0 K, with one guest in a small periodic cell. In our tests on 14 cases in metals, twice the area moved the lowest segregation energy by 0.04 eV on average (6% of the mean size, and at most 0.20 eV), and the change in the work of separation by 0.05 eV on average (5% of the mean size, and at most 0.39 eV). Harder searches on other potentials found a form over 0.05 eV lower, in the bulk or at the boundary, in none of 40 random cases, and on the faces in 1 of 40. This sort missed its lab check, of segregation energies in metals. Differences between guests' enthalpies in one metal were off by 0.43 eV, or 139% of their measured size. The median of three of our higher-energy boundaries stood for a polycrystal. Ours is the lowest site's energy at 0 K, while a measurement is made hot, and averages over many sites."], "members": [{"member": "Cu", "r²SCAN": -0.42, "PBEsol": -0.41, "RPBE": -0.35}, {"member": "Rh", "r²SCAN": -0.84, "PBEsol": -0.87, "RPBE": -0.78}, {"member": "Ir", "r²SCAN": -1.25, "PBEsol": -1.25, "RPBE": -1.15}], "agreement": {"margin": 0.05, "all methods": {"on_each_member's_sign": {"agree": 3, "disagree": 0}, "on_each_pair's_order": {"agree": 3, "disagree": 0}}, "PBEsol against r²SCAN": {"on_each_member's_sign": {"agree": 3, "disagree": 0}, "on_each_pair's_order": {"agree": 3, "disagree": 0}, "mean_difference": -0.00667, "mean_absolute_difference_as_percent_of_the_mean_size": 1.6, "mean_absolute_difference_in_changes_between_members_as_percent_of_their_mean_size": 4.8}, "RPBE against r²SCAN": {"on_each_member's_sign": {"agree": 3, "disagree": 0}, "on_each_pair's_order": {"agree": 3, "disagree": 0}, "mean_difference": 0.0767, "mean_absolute_difference_as_percent_of_the_mean_size": 9.2, "mean_absolute_difference_in_changes_between_members_as_percent_of_their_mean_size": 4.8}}}, {"quantity": "change in the ideal work of separation, in eV for each guest, when the boundary is parted into two free faces, with the guest in its lowest form on or just under either face", "methods_and_checks": ["r²SCAN relaxations, from a learned potential's search, with the other methods as single points on those structures, scaled to their own lattices. They're at 0 K, with one guest in a small periodic cell. In our tests on 14 cases in metals, twice the area moved the lowest segregation energy by 0.04 eV on average (6% of the mean size, and at most 0.20 eV), and the change in the work of separation by 0.05 eV on average (5% of the mean size, and at most 0.39 eV). Harder searches on other potentials found a form over 0.05 eV lower, in the bulk or at the boundary, in none of 40 random cases, and on the faces in 1 of 40. This sort passed its lab check, of the sign of a guest's effect on cohesion in metals. Most of those measurements are loose, and the size of the change is unchecked."], "members": [{"member": "Cu", "r²SCAN": -0.57, "PBEsol": -0.51, "RPBE": -0.41}, {"member": "Rh", "note": "In r²SCAN, on the faces, the cell without the guest is magnetic, which may be an artefact.", "r²SCAN": -0.8, "PBEsol": -0.85, "RPBE": -0.7}, {"member": "Ir", "note": "Relaxed again without the guest, the host of the lowest form on the faces ends in another form, 0.36 eV below the clean parted cell in r²SCAN. The guest's energies there count from that host. If it takes that form only once the guest has gone, they're too high by as much. So its faces are metastable, and the value of a guest that disturbs them is unsure by up to about 0.5 eV.", "r²SCAN": -1.44, "PBEsol": -1.49, "RPBE": -1.32}], "agreement": {"margin": 0.05, "all methods": {"on_each_member's_sign": {"agree": 3, "disagree": 0}, "on_each_pair's_order": {"agree": 3, "disagree": 0}}, "PBEsol against r²SCAN": {"on_each_member's_sign": {"agree": 3, "disagree": 0}, "on_each_pair's_order": {"agree": 3, "disagree": 0}, "mean_difference": -0.0133, "mean_absolute_difference_as_percent_of_the_mean_size": 5.7, "mean_absolute_difference_in_changes_between_members_as_percent_of_their_mean_size": 12.6}, "RPBE against r²SCAN": {"on_each_member's_sign": {"agree": 3, "disagree": 0}, "on_each_pair's_order": {"agree": 3, "disagree": 0}, "mean_difference": 0.127, "mean_absolute_difference_as_percent_of_the_mean_size": 13.5, "mean_absolute_difference_in_changes_between_members_as_percent_of_their_mean_size": 6.9}}}]}